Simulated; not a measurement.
{"title": "Diffusion of Zn through HfC, as an interstitial", "series": ["Guests in HfC, between the sites", "Zn in conducting carbides, between the sites"], "method": "Plane-wave PAW DFT in our DFT code, in a neutral periodic cell of the ideal crystal, of fixed size, at 0 K, with no zero-point energy or spin–orbit coupling. The learned potential PET-OMat-S 1.0 proposed starting structures, and gives none of the values. r²SCAN relaxed them with quicker settings: a 2×2×2 k-mesh, a smearing of 0.2 eV, coarser grids, larger cores for a host's late metals, and plane waves that fade out around 390 eV. r²SCAN's energies are single points at those structures, on a 5×5×5 mesh (interpolated from a coarser one) with that cutoff at 390 eV and a search for lower electronic and magnetic states, and are extrapolated from a smearing of 0.1 eV to none. PBEsol, RPBE and optB86b-vdW gave single points on the coarse mesh, with spin only where r²SCAN has moments and with those structures stretched to each one's own lattice, and take r²SCAN's correction for the mesh.", "search": "The potential found 7 forms and tried 49 paths between them. r²SCAN then made 12 relaxations, screened the saddles that could matter by single points, and made 1 climbing-image elastic band, from bent starts. No saddle's vibrations were calculated. The search lets the guest push out a host atom that stays near, but adds no other defect to the ideal crystal. This is diffusion through the perfect lattice, while in a real film grain boundaries are often much faster.", "definitions": "The migration barrier is the highest saddle of the lowest path found on which the guest can travel without end, over the defect's lowest form. The highest saddle over the guest's own element is the solution energy plus the barrier. The guest comes from hexagonal close-packed Zn. The host's formation energy takes its carbon from diamond. A relaxation volume is by how much the defect would swell a free crystal, and directions are on the conventional cell's three axes.", "known_errors": "Interstitials' barriers in compounds haven't been checked against measurements. In tests, a final mesh 1.6 times as dense moved 9 barriers by 0.01 eV on average (0.4% of their size, and 0.03 eV at most), and 21 vacancies' formation energies by 0.03 eV on average (1.4% of their size, and 0.13 eV at most). Cells of twice the size moved 14 barriers by 0.09 eV on average (3.0% of their size, and 0.39 eV at most), and 12 vacancies' formation energies by 0.07 eV on average (2.3% of their size, and 0.29 eV at most). VASP in our DFT code's place moved 7 barriers by 0.01 eV on average (0.3% of their size, and 0.02 eV at most), and 4 vacancies' formation energies by 0.01 eV on average (0.3% of their size, and 0.02 eV at most). The search can miss a lower path or form. Of 53 routes that a test searched again, twice as hard and with other potentials, 4 ended with a saddle or a resting form over 0.1 eV lower, and 2 with one that much higher, by up to 23% of the barrier. ", "host": {"name": "HfC", "structure": "rock salt", "space_group": "Fm-3m (225)", "r²SCAN lattice constants, Å": [4.641, 4.641, 4.641], "r²SCAN bulk modulus, GPa": 245, "supercell": "128 sites, at least 13.13 Å from their images", "formation energy, eV per atom": {"r²SCAN": -1.14, "PBEsol": -1.0, "RPBE": -0.97, "optB86b-vdW": -1.05}, "r²SCAN mean Bader charges, e": {"Hf": 2.07, "C": -2.07}, "r²SCAN chemical potentials, in eV from the pure elements'": {"Hf-rich (where C vacancies cost nothing)": {"Hf": -0.84, "C": -1.44}, "C-rich": {"Hf": -2.28, "C": 0.0}}}, "values": {"migration barrier, eV": {"r²SCAN": 1.72, "PBEsol": 1.72, "RPBE": 1.59, "optB86b-vdW": 1.64}, "solution energy, eV": {"r²SCAN": 6.27, "PBEsol": 6.39, "RPBE": 6.39, "optB86b-vdW": 6.44}, "highest saddle over the guest's own element, eV": {"r²SCAN": 7.99, "PBEsol": 8.11, "RPBE": 7.97, "optB86b-vdW": 8.08}, "directions": "That barrier is for travel in all three dimensions.", "agreement": "r²SCAN, PBEsol, RPBE and optB86b-vdW put the migration barrier from 1.59 to 1.72 eV, a spread of 8% of r²SCAN's value."}, "rates": {"about": "Each is log₁₀ of a rate in s⁻¹, as ν exp(−E/kT) with that functional's energy. ν is 4.9 THz, the frequency in a sine-shaped well of the limiting hop's r²SCAN height, length and mass. That leaves out the entropy and the number of equivalent hops, which can add two or more decades, and an error of 0.1 eV is 0.75 decades at 400 °C.", "one interstitial's passages over the highest saddle": {"100 °C": {"r²SCAN": -10.5, "PBEsol": -10.5, "RPBE": -8.7, "optB86b-vdW": -9.5}, "400 °C": {"r²SCAN": -0.2, "PBEsol": -0.2, "RPBE": 0.8, "optB86b-vdW": 0.4}, "800 °C": {"r²SCAN": 4.6, "PBEsol": 4.6, "RPBE": 5.2, "optB86b-vdW": 5.0}}}, "the lowest form, in r²SCAN": {"form": "The guest lies off the sites, 2.0 Å from the nearest.", "guest's nearest atoms' distances, Å": {"C": [2.03, 2.03, 2.03, 2.04], "Hf": [2.32, 2.33, 2.33, 2.33]}, "guest's Bader charge, e": 0.41, "guest's Bader volume, Å³": 8.5, "guest's moment, μB": 0.0, "relaxation volume, Å³": 17.7, "atoms around the guest (x y z from it, Å)": "C 1.17 1.17 -1.18; C -1.18 1.17 1.17; C 1.17 -1.18 1.17; C -1.18 -1.18 -1.18; Hf 1.34 1.34 1.34; Hf -1.35 1.33 -1.35; Hf 1.33 -1.35 -1.35; Hf -1.35 -1.35 1.33"}, "the highest saddle, in r²SCAN": {"on a hop in which": "the guest moves 2.31 Å", "guest's nearest atoms' distances, Å": {"C": [1.85, 1.85], "Hf": [2.2, 2.2]}, "guest's Bader charge, e": 0.31, "guest's Bader volume, Å³": 9.7, "guest's moment, μB": 0.0, "relaxation volume, Å³": 20.0, "atoms around the guest (x y z from it, Å)": "C -1.31 0.00 1.31; C 1.31 0.00 -1.31; Hf 1.56 0.00 1.56; Hf -1.56 0.00 -1.56; Hf -1.17 -2.29 1.17; Hf -1.17 2.29 1.17; Hf 1.17 2.29 -1.17; Hf 1.17 -2.29 -1.17; C -1.20 -2.27 -1.20; C 1.20 2.27 1.20; C -1.20 2.27 -1.20; C 1.20 -2.27 1.20"}, "path": {"about": "Energies here are r²SCAN's with the quicker settings, over form A, which is the lowest with the final ones. These hops can be repeated without end, and each round advances the guest by 2.32 Å along [0 0 1] on average.", "forms": {"A": {"energy, eV": 0.0, "form": "The guest lies off the sites, 2.0 Å from the nearest."}}, "hops": [{"from": "A", "to": "A", "in which": "the guest moves 2.31 Å", "top, eV": 1.71}]}, "run_times": ["r²SCAN relaxation of the perfect supercell, in our DFT code (128 atoms): 133 s on 16 vCPUs (AMD EPYC).", "r²SCAN single points at the full cutoff, on the fine mesh with a search for lower electronic states, and on the coarse mesh, in our DFT code (128 atoms): 695 s on 32 vCPUs (AMD EPYC).", "single points in PBEsol, RPBE, optB86b-vdW, in our DFT code (128 atoms): 339 s on 8 vCPUs (AMD EPYC).", "relaxations of a reference crystal or molecule in each functional, in our DFT code, 8 runs (2 to 8 atoms): 4 to 20 s each on 8 vCPUs (AMD EPYC).", "a search for forms and paths with the learned potential PET-OMat-S 1.0, which only proposes structures (129 atoms): 671 s on 8 vCPUs (Intel Xeon).", "a stretch of the search for the lowest path, which is many r²SCAN relaxations and elastic bands, in our DFT code (129 atoms): 88 s on one H100.", "r²SCAN single points at the full cutoff, on the fine mesh with a search for lower electronic states, and on the coarse mesh, in our DFT code, 2 runs (129 atoms): 36 to 37 s each on one H100.", "single points in PBEsol, RPBE, optB86b-vdW, in our DFT code (129 atoms): 20 s on one H100."]}